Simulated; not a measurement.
{"material": "F-43m InSb(111)A on R-3m Sr₃V₂O₈(0001)", "family": "junctions of semiconductors and insulators", "design": {"substrate": "Sr3V2O8", "film": "InSb", "fit": 1}, "method": "One abrupt interface between two stoichiometric slabs in vacuum, at 0 K, with the film strained to the substrate. Indices are on the axes of each space group's standard setting. Each crystal was relaxed beforehand in r²SCAN+rVV10 in VASP. The learned potential PET-MAD ranked its faces and endings, and with D3 chose the arrangement, and but for magnetic metals and some other magnets set the film's thinning and inner displacements and each slab's far face, which DFT holds as they are. r²SCAN+rVV10 in our DFT code (PAW, 480 eV, dipole correction) relaxed up to 6 Å on each side of the interface, and the same atoms of each slab alone, for up to three pairs of endings. The values are those of the pair with the highest work of separation less the cost of its two cuts, which is the potential's less what the bare slabs gain in DFT. Band edges are those of the unstrained bulk crystals in HSE06, plus any spin–orbit shift, lined up by the atoms' potentials in each slab's middle, and followed to the interface along any field there. The spin–orbit shifts of InSb are HSE06's own, on that build. They're how far the whole zone's edges move, against the mean potential, when the coupling is turned on. The spin–orbit shifts of Sr₃V₂O₈ are from r²SCAN in VASP. A bare slab's levels follow its field only until a band edge reaches the Fermi level, but the dipole follows it all the way, as the joined cell's levels do.", "check_against_measurements": {"summary": "The valence offsets were compared with published measurements on 103 pairs, whatever face was measured, and the conduction offsets on 40, many of them derived from measured gaps. They were 0.91 and 0.93 eV off (root mean square). Half of the valence offsets were within 0.38 eV, but 19 missed by over 1 eV, and the worst by 3.9 eV. Sorted afterwards, those with a face that is said to be made neutral by a partly filled plane, or with a warning of a field, did no better than predicting no change, and those with a gap of over 6 eV were about 1.2 eV off. The work and the dipole are unchecked. About a fifth of the library was added after this comparison: most of its magnets, ordered alloys and semimetals, every crystal of over 24 atoms, and those with Pr, Nd or a noble gas.", "properties": {"valence offset": {"bar": "missed, with a mean error in a change of 0.92 eV, against a bar of 0.35 and 1.76 for predicting no change", "least_change_taken_as_resolved": "0.95 eV"}, "conduction offset": {"bar": "missed, with a mean error in a change of 0.70 eV, against a bar of 0.35 and 1.42 for predicting no change", "least_change_taken_as_resolved": "0.95 eV"}}}, "known_limit": "Our DFT code often warns that a k-mesh, which is shifted off Γ, lacks the crystal's symmetry. For 107 bulk crystals with that warning, the HSE06 gaps were within 0.1 eV of VASP's. Its effect on the slabs is untested.", "warnings": ["Nothing tests how far the two crystals would react in time, or whether this interface could be grown. Other faces, endings or oxygen contents can give very different values."], "caution": "Some of these results are doubtful; see the notes after them.", "substrate": {"formula": "Sr3V2O8", "space_group": "R-3m", "lattice_lengths_A": [5.579, 5.579, 20.135], "face": "(0001)", "cells_in_the_ending": 1, "outer_planes_before_relaxing": "Sr, O₃ at 0.6 Å, V at 1.2 Å, SrO at 2.5 Å", "on_the_relaxed_bare_face": "each element's outermost atom lies at a depth of 0.0 Å for Sr, 0.2 Å for O and 1.0 Å for V", "hse06_gap_eV": 5.23, "r2scan_rvv10_gap_without_spin_orbit_coupling_eV": 4.06, "spin_orbit_coupling_included": true, "bare_ionisation_energy_eV": 5.38, "bare_electron_affinity_eV": 0.14}, "film": {"formula": "InSb", "space_group": "F-43m", "lattice_lengths_A": [6.528, 6.528, 6.528], "face": "(111)A", "cells_in_the_ending": 4, "outer_planes_before_relaxing": "In₃, Sb₄ at 0.9 Å", "on_the_relaxed_bare_face": "each element's outermost atom lies at a depth of 0.0 Å for Sb and 0.0 Å for In", "note": "The lattice lengths are the unstrained crystal's, and the bare levels the strained film's.", "hse06_gap_eV": 0.06, "r2scan_rvv10_gap_without_spin_orbit_coupling_eV": 0.09, "spin_orbit_coupling_included": true, "bare_ionisation_energy_eV": null, "bare_electron_affinity_eV": null}, "fit": "4 cells of InSb(111)A on 3 of Sr₃V₂O₈(0001), with [1-10] along [10-10], in 80.9 Å² and 165 atoms; the film is strained by +4.7% and +4.7% in the plane and −2.6% along its normal", "values": {"valence_offset_eV": 3.3, "conduction_offset_eV": -1.87, "work_of_separation_J_per_m2": 0.66, "shortest_distance_across_A": 2.32, "interface_dipole_eV": 2.33, "alignment": "straddling (type I), with the lower conduction edge in InSb and the higher valence edge in InSb"}, "standard_errors": {}, "definitions": {"valence_offset_eV": "The film's valence edge less the substrate's.", "conduction_offset_eV": "The film's conduction edge less the substrate's.", "work_of_separation_J_per_m2": "The energy to part the interface into two relaxed slabs, with the film still strained.", "shortest_distance_across_A": "The shortest distance between an atom of the substrate and one of the film.", "interface_dipole_eV": "How far joining raises the film's levels against the substrate's, from where a common vacuum level puts them."}, "search": ["the learned potential PET-MAD, with D3's dispersion, relaxed 32 placings of 2 pairs of endings, and has a work of separation of 0.71 J/m² for this one", "Sr₃V₂O₈ ends, before relaxing and in one cell of its face, in Sr, O₃ at 0.6 Å, V at 1.2 Å, SrO at 2.5 Å", "InSb(111)A is made neutral by a partly filled outer plane, and ends, before relaxing and in 4 cells of its face, in In₃, Sb₄ at 0.9 Å"], "other_endings": ["in the same DFT with InSb ending in Sb, In₄ at 2.8 Å, which ranks 0.28 J/m² behind: valence offset +3.57 eV, conduction offset −1.60 eV, dipole +2.90 eV and work of separation 0.47 J/m², with Sb–O nearest across (its joined cell's furthest atom, of Sb, moved 2.86 Å; less sure, for a field in a slab, next to no gap in the joined cell, states deep in a bare slab's gap, a rearranged joined cell and a rearranged bare slab)"], "bonding": "shortest distance across 2.32 Å (In–O, the film's atom first); contacts within 1.17 times their covalent radii and 0.7 Å of both atoms' shortest: In–O 3.7 per nm² at 2.32–2.36 Å, Sb–Sr 4.9 per nm² at 3.13–3.65 Å", "structure": {"cell_A": [[0.0, 9.663, 0.0], [-8.368, -4.831, 0.0], [0.0, 0.0, 56.0]], "symbols": "Sr O O O V O Sr O V O O O Sr Sr O O O V O Sr O V O O O Sr Sr O O O V O Sr O V O O O Sr Sr O O O V O Sr O V O O O Sr Sr O O O V O Sr O V O O O Sr Sr O O O V O Sr O V O O O Sr Sr O O O V O Sr O V O O O Sr Sr O O O V O Sr O V O O O Sr Sr O O O V O Sr O V O O O Sr In Sb Sb Sb Sb In In In In Sb Sb Sb Sb In In In In Sb Sb Sb Sb In In In In Sb Sb Sb Sb In In In In Sb Sb Sb Sb In In In In Sb Sb Sb Sb In In In", "substrate_atoms": 117, "positions_from_the_learned_potential_A": [[-5.68, 0.01, 6.98], [-6.92, 2.18, 7.41], [-4.07, 2.73, 7.61], [-5.95, 4.95, 7.22], [-2.84, 1.61, 7.99], [-2.6, 4.67, 9.26], [-5.74, 3.41, 9.39], [-2.69, 1.29, 9.66], [-2.8, 4.83, 10.93], [-4.18, 3.99, 11.47], [-7.0, 4.08, 11.6], [-5.65, 1.63, 11.43], [-2.79, 1.61, 12.07], [-5.58, 3.22, 13.49], [-4.18, 0.81, 14.09], [-1.4, 0.81, 14.09], [-2.79, 3.22, 14.09], [-2.79, 4.83, 14.68], [-5.58, 3.22, 15.9], [-2.79, 1.61, 16.14], [-2.79, 4.83, 16.38], [-5.58, 3.22, 17.6], [-1.4, 2.42, 18.19], [-4.18, 2.42, 18.19], [-2.79, 0.0, 18.19], [-2.79, 4.83, 18.79], [-2.79, 1.61, 20.21], [-4.22, 4.05, 20.7], [-7.0, 3.99, 20.79], [-5.53, 1.62, 20.74], [-5.58, 3.22, 21.31], [-2.91, 1.95, 22.67], [-5.47, 0.06, 22.79], [-5.44, 3.25, 23.02], [-2.83, 1.67, 24.35], [-4.11, 0.71, 24.85], [-1.37, 0.95, 24.77], [-2.97, 3.18, 25.27], [-5.63, 3.17, 25.29], [-0.1, 0.01, 6.98], [-1.34, 2.18, 7.41], [-6.86, -2.1, 7.61], [-0.37, 4.95, 7.22], [-5.63, -3.23, 7.99], [-5.39, -0.16, 9.26], [-0.16, 3.41, 9.39], [-5.48, 6.12, 9.66], [-5.58, 0.0, 10.93], [-6.97, -0.84, 11.47], [-1.42, 4.08, 11.6], [-0.07, 1.63, 11.43], [-5.58, -3.22, 12.07], [-8.37, -1.61, 13.49], [-6.97, -4.03, 14.09], [-4.18, 5.64, 14.09], [-5.58, -1.61, 14.09], [-5.58, -0.0, 14.68], [-0.0, 3.22, 15.9], [-5.58, -3.22, 16.14], [-5.58, -0.0, 16.38], [-0.0, 3.22, 17.6], [-4.18, -2.42, 18.19], [-6.97, -2.42, 18.19], [-5.58, 4.83, 18.19], [-5.58, -0.0, 18.79], [-5.58, -3.22, 20.21], [-6.9, -0.92, 20.84], [-1.35, 4.11, 20.85], [-0.09, 1.62, 20.7], [-8.37, -1.64, 21.37], [-5.8, 6.12, 22.68], [-8.26, -4.65, 22.84], [-0.02, 2.93, 23.04], [-5.6, -3.2, 24.34], [-6.76, 5.51, 25.29], [-4.05, 6.02, 24.81], [-5.92, -1.58, 24.65], [-0.02, 3.25, 25.35], [-2.89, 4.84, 6.98], [-4.13, 7.01, 7.41], [-1.28, 7.56, 7.61], [-3.16, 0.12, 7.22], [-0.05, 6.44, 7.99], [-8.18, 4.67, 9.26], [-2.95, -1.42, 9.39], [-8.27, 1.29, 9.66], [-0.01, 0.0, 10.93], [-1.39, 8.82, 11.47], [-4.21, -0.75, 11.6], [-2.86, 6.47, 11.43], [-0.0, 6.44, 12.07], [-2.79, -1.61, 13.49], [-1.39, 5.64, 14.09], [-6.97, 0.81, 14.09], [-0.0, 8.05, 14.09], [-0.0, -0.0, 14.68], [-2.79, -1.61, 15.9], [0.0, 6.44, 16.14], [-0.0, -0.0, 16.38], [-2.79, -1.61, 17.6], [-6.97, 2.42, 18.19], [-1.39, 7.25, 18.19], [-8.37, 0.0, 18.19], [-0.0, -0.0, 18.79], [-8.37, 1.61, 20.21], [-1.36, 8.82, 20.93], [-4.14, -0.76, 20.73], [-2.83, 6.44, 20.94], [-2.82, -1.58, 21.42], [-7.76, 1.34, 22.63], [-3.0, 4.69, 22.85], [-3.05, -1.42, 23.09], [-8.29, 1.54, 24.22], [-1.25, 5.37, 24.51], [-7.03, 1.04, 25.35], [-0.27, 7.99, 24.54], [-2.71, -1.52, 25.45], [-2.8, -1.56, 49.02], [-2.82, -1.57, 46.11], [-2.8, 3.27, 46.5], [-7.01, 0.84, 46.49], [-7.01, -3.97, 46.5], [-8.28, 3.27, 45.58], [-0.03, 3.27, 45.59], [-4.27, 0.95, 45.58], [-4.27, 5.58, 45.58], [-0.02, 8.11, 42.73], [-0.02, 3.28, 42.73], [-4.2, 0.86, 42.73], [-4.2, 5.69, 42.73], [-5.6, 3.28, 41.89], [-5.6, -1.55, 41.89], [-1.41, 0.86, 41.89], [-1.41, 5.69, 41.89], [-5.6, 3.28, 39.06], [-5.6, -1.55, 39.06], [-1.41, 0.86, 39.06], [-1.41, 5.69, 39.06], [-2.81, 3.28, 38.22], [-2.81, -1.55, 38.22], [-6.99, -3.97, 38.22], [-6.99, 0.86, 38.22], [-2.81, 3.28, 35.39], [-2.81, -1.55, 35.39], [-6.99, -3.97, 35.39], [-6.99, 0.86, 35.39], [-0.02, 3.28, 34.55], [-0.02, 8.11, 34.55], [-4.2, 5.69, 34.55], [-4.2, 0.86, 34.55], [-0.0, 3.29, 31.72], [-0.06, 8.1, 31.74], [-4.17, 5.74, 31.74], [-4.15, 0.82, 31.74], [-5.61, -1.55, 30.79], [-5.58, 3.27, 31.23], [-1.4, 5.67, 30.79], [-1.37, 0.89, 30.8], [-5.37, -1.54, 27.96], [-5.58, 3.25, 28.42], [-1.52, 5.83, 27.96], [-1.44, 0.69, 27.98], [-2.73, 3.24, 27.56], [-7.05, 0.77, 27.59], [-6.96, -3.91, 27.56]], "relaxed_positions_A": [[-5.68, 0.01, 6.98], [-6.92, 2.18, 7.41], [-4.07, 2.73, 7.61], [-5.95, 4.95, 7.22], [-2.84, 1.61, 7.99], [-2.6, 4.67, 9.26], [-5.74, 3.41, 9.39], [-2.69, 1.29, 9.66], [-2.8, 4.83, 10.93], [-4.18, 3.99, 11.47], [-7.0, 4.08, 11.6], [-5.65, 1.63, 11.43], [-2.79, 1.61, 12.07], [-5.58, 3.22, 13.49], [-4.18, 0.81, 14.09], [-1.4, 0.81, 14.09], [-2.79, 3.22, 14.09], [-2.79, 4.83, 14.68], [-5.58, 3.22, 15.9], [-2.79, 1.61, 16.14], [-2.79, 4.83, 16.38], [-5.58, 3.22, 17.6], [-1.4, 2.42, 18.19], [-4.18, 2.42, 18.19], [-2.79, 0.0, 18.19], [-2.79, 4.83, 18.79], [-2.79, 1.61, 20.21], [-4.21, 4.04, 20.68], [-6.99, 4.0, 20.77], [-5.54, 1.62, 20.71], [-5.58, 3.22, 21.29], [-2.9, 1.95, 22.65], [-5.48, 0.07, 22.79], [-5.45, 3.24, 22.99], [-2.82, 1.67, 24.34], [-4.11, 0.7, 24.83], [-1.35, 0.96, 24.75], [-2.99, 3.18, 25.23], [-5.63, 3.18, 25.28], [-0.1, 0.01, 6.98], [-1.34, 2.18, 7.41], [-6.86, -2.1, 7.61], [-0.37, 4.95, 7.22], [-5.63, -3.23, 7.99], [-5.39, -0.16, 9.26], [-0.16, 3.41, 9.39], [-5.48, 6.12, 9.66], [-5.58, 0.0, 10.93], [-6.97, -0.84, 11.47], [-1.42, 4.08, 11.6], [-0.07, 1.63, 11.43], [-5.58, -3.22, 12.07], [-8.37, -1.61, 13.49], [-6.97, -4.03, 14.09], [-4.18, 5.64, 14.09], [-5.58, -1.61, 14.09], [-5.58, 0.0, 14.68], [0.0, 3.22, 15.9], [-5.58, -3.22, 16.14], [-5.58, 0.0, 16.38], [0.0, 3.22, 17.6], [-4.18, -2.42, 18.19], [-6.97, -2.42, 18.19], [-5.58, 4.83, 18.19], [-5.58, 0.0, 18.79], [-5.58, -3.22, 20.21], [-6.9, -0.92, 20.81], [-1.35, 4.11, 20.84], [-0.09, 1.62, 20.69], [-8.36, -1.64, 21.35], [-5.79, 6.11, 22.65], [-8.27, -4.65, 22.84], [-0.0, 2.95, 23.02], [-5.6, -3.21, 24.32], [-6.79, 5.52, 25.24], [-4.06, 5.99, 24.81], [-5.9, -1.58, 24.63], [-0.01, 3.25, 25.35], [-2.89, 4.84, 6.98], [-4.13, 7.01, 7.41], [-1.28, 7.56, 7.61], [-3.16, 0.12, 7.22], [-0.05, 6.44, 7.99], [-8.18, 4.67, 9.26], [-2.95, -1.42, 9.39], [-8.27, 1.29, 9.66], [-0.01, 0.0, 10.93], [-1.39, 8.82, 11.47], [-4.21, -0.75, 11.6], [-2.86, 6.47, 11.43], [0.0, 6.44, 12.07], [-2.79, -1.61, 13.49], [-1.39, 5.64, 14.09], [-6.97, 0.81, 14.09], [0.0, 8.05, 14.09], [0.0, 0.0, 14.68], [-2.79, -1.61, 15.9], [0.0, 6.44, 16.14], [0.0, 0.0, 16.38], [-2.79, -1.61, 17.6], [-6.97, 2.42, 18.19], [-1.39, 7.25, 18.19], [-8.37, 0.0, 18.19], [0.0, 0.0, 18.79], [-8.37, 1.61, 20.21], [-1.35, 8.81, 20.91], [-4.14, -0.75, 20.71], [-2.84, 6.44, 20.89], [-2.82, -1.58, 21.4], [-7.76, 1.35, 22.6], [-3.0, 4.7, 22.85], [-3.04, -1.46, 23.06], [-8.3, 1.54, 24.21], [-1.24, 5.36, 24.49], [-7.02, 1.05, 25.31], [-0.29, 7.99, 24.53], [-2.73, -1.52, 25.45], [-2.77, -1.53, 49.07], [-2.78, -1.54, 46.16], [-2.77, 3.29, 46.54], [-6.98, 0.87, 46.54], [-6.98, -3.94, 46.54], [-8.24, 3.3, 45.63], [0.0, 3.29, 45.64], [-4.24, 0.98, 45.63], [-4.24, 5.61, 45.63], [0.02, 8.14, 42.78], [0.02, 3.31, 42.78], [-4.17, 0.89, 42.78], [-4.17, 5.72, 42.78], [-5.56, 3.3, 41.94], [-5.56, -1.53, 41.94], [-1.38, 0.89, 41.94], [-1.38, 5.72, 41.94], [-5.56, 3.31, 39.11], [-5.56, -1.53, 39.11], [-1.38, 0.89, 39.11], [-1.38, 5.72, 39.11], [-2.77, 3.3, 38.27], [-2.77, -1.53, 38.27], [-6.96, -3.94, 38.27], [-6.96, 0.89, 38.27], [-2.77, 3.31, 35.44], [-2.77, -1.53, 35.44], [-6.96, -3.94, 35.44], [-6.96, 0.89, 35.44], [0.02, 3.3, 34.6], [0.02, 8.14, 34.6], [-4.17, 5.72, 34.6], [-4.17, 0.89, 34.6], [0.01, 3.29, 31.75], [-0.04, 8.12, 31.76], [-4.15, 5.76, 31.76], [-4.15, 0.83, 31.76], [-5.61, -1.54, 30.8], [-5.57, 3.29, 31.25], [-1.38, 5.67, 30.81], [-1.37, 0.9, 30.82], [-5.38, -1.55, 27.96], [-5.58, 3.27, 28.41], [-1.49, 5.85, 27.96], [-1.49, 0.68, 27.98], [-2.72, 3.27, 27.57], [-7.02, 0.77, 27.61], [-7.01, -3.92, 27.58]], "largest_force_eV_per_A": 0.051}, "notes_on_the_results": {"warnings": ["The slab of InSb carries a field, by which its levels are put 0.33 eV lower at the interface than in its middle. The values are less sure for that.", "Alone, the slab of InSb has states deep in its gap, as a face that isn't fully reconstructed does. Its bare levels, the dipole and the work may therefore be far from a real surface's, and so may the line-up where the crystals hardly bond.", "Spin–orbit coupling may close or invert InSb's gap, so its edges may be out by a few tenths of an eV.", "The joined cell has next to no gap in r²SCAN, so the offsets depend on how the states there are filled.", "The comparison with measurements had no search of the whole zone, and took every spin–orbit shift from r²SCAN, so it doesn't test how the edges of InSb are found here."], "why_null": "Values of bare_ionisation_energy_eV and bare_electron_affinity_eV that aren't known to be sound are left out."}, "run_times": ["structure search with the learned potential PET-MAD and D3 (165 atoms): 415 s on 16 vCPUs (Intel Xeon).", "r²SCAN+rVV10 potentials and edges of a bulk crystal in our DFT code, 2 runs (2 to 13 atoms): 5 to 11 s each on 16 vCPUs (AMD EPYC).", "HSE06 band edges of a bulk crystal in our DFT code, 2 runs (2 to 13 atoms): 6 to 22 s each on 16 vCPUs (AMD EPYC).", "r²SCAN+rVV10 relaxation of a slab in our DFT code, 5 runs (48 to 165 atoms): 89 to 1,733 s each on 16 vCPUs (Intel Xeon).", "r²SCAN+rVV10 single point of a slab in our DFT code, 2 runs (165 atoms): 371 to 440 s each on 60 vCPUs (Intel Xeon).", "r²SCAN+rVV10 single point of a slab in our DFT code, 3 runs (48 to 117 atoms): 103 to 227 s each on 16 vCPUs (Intel Xeon).", "HSE06 band edges of Sr₃V₂O₈, at listed points and over the zone, in our DFT code (13 atoms): 18 s on 16 vCPUs (AMD EPYC).", "HSE06 band edges of InSb, at listed points and over the zone, in our DFT code (2 atoms): 8 s on 16 vCPUs (AMD EPYC).", "HSE06 band edges of InSb over the zone, without and with spin–orbit coupling, each started from r²SCAN, in our DFT code (2 atoms): 74 s on 16 vCPUs (Intel Xeon)."]}